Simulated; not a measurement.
{"material": "R-3m Ba₂NF(10-14) on Pnma PbBi₂S₄(001)", "family": "junctions of semiconductors and insulators", "design": {"substrate": "PbBi2S4", "film": "Ba2NF", "fit": 1}, "method": "One abrupt interface between two stoichiometric slabs in vacuum, at 0 K, with the film strained to the substrate. Indices are on the axes of each space group's standard setting. Each crystal was relaxed beforehand in r²SCAN+rVV10 in VASP. The learned potential PET-MAD ranked its faces and endings, and with D3 chose the arrangement, and but for magnetic metals and some other magnets set the film's thinning and inner displacements and each slab's far face, which DFT holds as they are. r²SCAN+rVV10 in our DFT code (PAW, 480 eV, dipole correction) relaxed up to 6 Å on each side of the interface, and the same atoms of each slab alone, for up to three pairs of endings. The values are those of the pair with the highest work of separation less the cost of its two cuts, which is the potential's less what the bare slabs gain in DFT. Band edges are those of the unstrained bulk crystals in HSE06, plus any spin–orbit shift, lined up by the atoms' potentials in each slab's middle, and followed to the interface along any field there. The spin–orbit shifts of PbBi₂S₄ are HSE06's own, on that build. They're how far the whole zone's edges move, against the mean potential, when the coupling is turned on. The spin–orbit shifts of Ba₂NF are from r²SCAN in VASP.", "check_against_measurements": {"summary": "The valence offsets were compared with published measurements on 103 pairs, whatever face was measured, and the conduction offsets on 40, many of them derived from measured gaps. They were 0.91 and 0.93 eV off (root mean square). Half of the valence offsets were within 0.38 eV, but 19 missed by over 1 eV, and the worst by 3.9 eV. Sorted afterwards, those with a face that is said to be made neutral by a partly filled plane, or with a warning of a field, did no better than predicting no change, and those with a gap of over 6 eV were about 1.2 eV off. The work and the dipole are unchecked. About a fifth of the library was added after this comparison: most of its magnets, ordered alloys and semimetals, every crystal of over 24 atoms, and those with Pr, Nd or a noble gas.", "properties": {"valence offset": {"bar": "missed, with a mean error in a change of 0.92 eV, against a bar of 0.35 and 1.76 for predicting no change", "least_change_taken_as_resolved": "0.95 eV"}, "conduction offset": {"bar": "missed, with a mean error in a change of 0.70 eV, against a bar of 0.35 and 1.42 for predicting no change", "least_change_taken_as_resolved": "0.95 eV"}}}, "known_limit": "Our DFT code often warns that a k-mesh, which is shifted off Γ, lacks the crystal's symmetry. For 107 bulk crystals with that warning, the HSE06 gaps were within 0.1 eV of VASP's. Its effect on the slabs is untested.", "warnings": ["Only those faces of PbBi₂S₄ that have small cells were tried, so it may have one of lower energy.", "Nothing tests how far the two crystals would react in time, or whether this interface could be grown. Other faces, endings or oxygen contents can give very different values."], "caution": "Some of these results are doubtful; see the notes after them.", "substrate": {"formula": "PbBi2S4", "space_group": "Pnma", "lattice_lengths_A": [11.753, 4.082, 14.526], "face": "(001)", "cells_in_the_ending": 1, "outer_planes_before_relaxing": "S₂, Pb at 0.9 Å, Bi₂S at 1.7 Å, S at 2.9 Å", "on_the_relaxed_bare_face": "each element's outermost atom lies at a depth of 0.0 Å for S, 1.2 Å for Pb and 1.4 Å for Bi", "hse06_gap_eV": 1.12, "r2scan_rvv10_gap_without_spin_orbit_coupling_eV": 1.34, "spin_orbit_coupling_included": true, "bare_ionisation_energy_eV": 6.29, "bare_electron_affinity_eV": 5.17}, "film": {"formula": "Ba2NF", "space_group": "R-3m", "lattice_lengths_A": [3.977, 3.977, 19.709], "face": "(10-14)", "cells_in_the_ending": 1, "outer_planes_before_relaxing": "Ba₂NF, Ba₂NF at 2.9 Å", "on_the_relaxed_bare_face": "each element's outermost atom lies at a depth of 0.0 Å for Ba, 0.2 Å for F and 0.3 Å for N", "note": "The lattice lengths are the unstrained crystal's, and the bare levels the strained film's.", "hse06_gap_eV": 1.84, "r2scan_rvv10_gap_without_spin_orbit_coupling_eV": 1.1, "spin_orbit_coupling_included": true, "bare_ionisation_energy_eV": 2.87, "bare_electron_affinity_eV": 1.04}, "fit": "3 cells of Ba₂NF(10-14) on 2 of PbBi₂S₄(001), with [20-2-1] along [010], in 95.9 Å² and 208 atoms; the film is strained by +1.8% and −1.5% in the plane and +0.0% along its normal", "values": {"valence_offset_eV": null, "conduction_offset_eV": null, "work_of_separation_J_per_m2": 0.89, "shortest_distance_across_A": 2.15, "interface_dipole_eV": null, "alignment": null}, "standard_errors": {"valence_offset_eV": null, "conduction_offset_eV": null, "interface_dipole_eV": null}, "definitions": {"valence_offset_eV": "The film's valence edge less the substrate's.", "conduction_offset_eV": "The film's conduction edge less the substrate's.", "work_of_separation_J_per_m2": "The energy to part the interface into two relaxed slabs, with the film still strained.", "shortest_distance_across_A": "The shortest distance between an atom of the substrate and one of the film.", "interface_dipole_eV": "How far joining raises the film's levels against the substrate's, from where a common vacuum level puts them.", "standard_errors": "Rough allowances for tied endings, a field in a slab, charge in r²SCAN's bands or a semimetal's gap on the k-mesh. They aren't statistical, and leave out the method's own error."}, "search": ["the learned potential PET-MAD, with D3's dispersion, relaxed 32 placings, and has a work of separation of 0.98 J/m² for this one", "PbBi₂S₄ ends, before relaxing and in one cell of its face, in S₂, Pb at 0.9 Å, Bi₂S at 1.7 Å, S at 2.9 Å", "Ba₂NF ends, before relaxing and in one cell of its face, in Ba₂NF, Ba₂NF at 2.9 Å"], "other_endings": [], "bonding": "shortest distance across 2.15 Å (N–Pb, the film's atom first); contacts within 1.17 times their covalent radii and 0.7 Å of both atoms' shortest: N–Pb 1.0 per nm² at 2.15 Å, Ba–S 13.5 per nm² at 3.13–3.72 Å", "structure": {"cell_A": [[8.163, 0.0, 0.0], [0.0, 11.753, 0.0], [0.0, 0.0, 64.0]], "symbols": "S S Pb Bi Bi S S S S Bi Bi Pb S S S S Pb Bi Bi S S S S Bi Bi Pb S S S S Pb Bi Bi S S S S Bi Bi Pb S S S S Pb Bi Bi S S S S Bi Bi Pb S S S S Pb Bi Bi S S S S Bi Bi Pb S S S S Pb Bi Bi S S S S Bi Bi Pb S S S S Pb Bi Bi S S S S Bi Bi Pb S S S S Pb Bi Bi S S S S Bi Bi Pb S S Ba N F Ba Ba N F Ba Ba N F Ba Ba N F Ba Ba N F Ba Ba N F Ba Ba N F Ba Ba N F Ba Ba N F Ba Ba N F Ba Ba N F Ba Ba N F Ba Ba N F Ba Ba N F Ba Ba N F Ba Ba N F Ba Ba N F Ba Ba N F Ba Ba N F Ba Ba N F Ba Ba N F Ba Ba N F Ba Ba N F Ba Ba N F Ba", "substrate_atoms": 112, "positions_from_the_learned_potential_A": [[1.02, 11.45, 6.8], [3.06, 3.12, 7.06], [1.02, 8.9, 8.01], [3.06, 0.8, 8.2], [1.03, 4.33, 8.56], [3.06, 6.43, 8.52], [3.06, 9.72, 9.76], [1.02, 1.96, 10.14], [1.02, 5.21, 11.28], [3.06, 6.98, 11.18], [1.02, 10.94, 11.59], [3.06, 2.91, 12.14], [1.02, 8.67, 12.83], [3.06, 0.21, 13.03], [3.06, 6.08, 14.09], [1.02, 2.8, 14.29], [3.06, 8.79, 14.98], [1.02, 5.08, 15.61], [3.06, 1.2, 15.78], [1.02, 11.13, 15.86], [1.02, 7.81, 17.01], [3.06, 3.94, 17.37], [3.06, 0.63, 18.52], [1.02, 10.55, 18.61], [3.06, 6.67, 18.77], [1.02, 2.96, 19.4], [3.06, 8.95, 20.1], [1.02, 5.67, 20.29], [1.02, 11.55, 21.36], [3.06, 3.08, 21.55], [1.02, 8.84, 22.24], [3.06, 0.79, 22.87], [1.02, 4.68, 23.04], [3.06, 6.5, 23.13], [3.06, 9.82, 24.28], [1.02, 1.93, 24.63], [1.02, 5.25, 25.78], [3.06, 7.08, 25.87], [1.02, 10.96, 26.03], [3.06, 2.91, 26.67], [1.02, 8.67, 27.36], [3.06, 0.21, 27.55], [3.06, 6.08, 28.62], [1.02, 2.8, 28.81], [3.06, 8.79, 29.5], [1.02, 5.06, 30.19], [3.05, 1.26, 30.13], [1.04, 11.15, 30.42], [1.0, 7.77, 31.53], [2.96, 3.83, 31.82], [3.0, 0.45, 33.58], [1.04, 10.28, 33.02], [3.1, 6.58, 33.32], [1.07, 2.95, 33.53], [2.94, 8.86, 34.61], [1.06, 5.49, 34.84], [5.1, 11.45, 6.8], [7.14, 3.12, 7.06], [5.11, 8.9, 8.01], [7.14, 0.8, 8.2], [5.11, 4.33, 8.56], [7.14, 6.43, 8.52], [7.14, 9.72, 9.76], [5.1, 1.96, 10.14], [5.1, 5.21, 11.28], [7.15, 6.98, 11.18], [5.1, 10.94, 11.59], [7.14, 2.91, 12.14], [5.1, 8.67, 12.83], [7.14, 0.21, 13.03], [7.14, 6.08, 14.09], [5.1, 2.8, 14.29], [7.14, 8.79, 14.98], [5.1, 5.08, 15.61], [7.14, 1.2, 15.78], [5.1, 11.13, 15.86], [5.1, 7.81, 17.01], [7.14, 3.94, 17.37], [7.14, 0.63, 18.52], [5.1, 10.55, 18.61], [7.14, 6.67, 18.77], [5.1, 2.96, 19.4], [7.14, 8.95, 20.1], [5.1, 5.67, 20.29], [5.1, 11.55, 21.36], [7.14, 3.08, 21.55], [5.1, 8.84, 22.24], [7.14, 0.79, 22.87], [5.1, 4.68, 23.04], [7.14, 6.5, 23.13], [7.14, 9.82, 24.28], [5.1, 1.93, 24.63], [5.1, 5.25, 25.78], [7.14, 7.08, 25.87], [5.1, 10.96, 26.03], [7.14, 2.91, 26.67], [5.1, 8.67, 27.36], [7.14, 0.21, 27.55], [7.14, 6.08, 28.62], [5.1, 2.8, 28.81], [7.14, 8.79, 29.5], [5.11, 5.16, 30.05], [7.13, 1.21, 30.26], [5.07, 11.14, 30.48], [5.11, 7.75, 31.57], [7.27, 3.86, 31.84], [7.13, 0.47, 33.25], [5.04, 10.4, 33.1], [7.12, 6.62, 33.32], [5.24, 2.56, 34.41], [7.11, 8.92, 34.57], [5.11, 5.59, 34.82], [6.65, 10.23, 57.2], [0.2, 8.26, 56.86], [4.43, 8.23, 57.03], [2.15, 6.26, 57.01], [0.39, 8.23, 54.31], [2.31, 6.27, 54.34], [6.36, 6.27, 54.4], [4.17, 8.23, 54.24], [2.37, 10.24, 51.47], [4.24, 8.19, 51.44], [0.16, 8.2, 51.44], [6.12, 6.16, 51.4], [4.38, 8.28, 48.65], [6.25, 6.23, 48.62], [2.17, 6.24, 48.61], [8.13, 8.12, 48.58], [6.39, 10.24, 45.82], [0.1, 8.19, 45.79], [4.18, 8.2, 45.79], [1.98, 6.16, 45.75], [0.24, 8.28, 43.0], [2.11, 6.23, 42.97], [6.19, 6.24, 42.97], [3.99, 8.12, 42.93], [2.3, 10.11, 40.18], [4.11, 8.15, 40.35], [0.15, 8.32, 40.21], [5.99, 6.16, 40.12], [4.91, 8.05, 37.01], [5.73, 10.56, 37.49], [1.38, 10.6, 37.64], [0.53, 8.06, 37.13], [6.65, 6.31, 57.2], [0.2, 4.34, 56.86], [4.43, 4.31, 57.03], [2.15, 2.34, 57.01], [0.39, 4.31, 54.31], [2.31, 2.35, 54.34], [6.36, 2.35, 54.4], [4.17, 4.31, 54.24], [2.37, 6.32, 51.47], [4.24, 4.27, 51.44], [0.16, 4.28, 51.44], [6.12, 2.24, 51.4], [4.38, 4.36, 48.65], [6.25, 2.32, 48.62], [2.17, 2.32, 48.61], [8.13, 4.2, 48.58], [6.39, 6.32, 45.82], [0.1, 4.27, 45.79], [4.18, 4.28, 45.79], [1.98, 2.24, 45.75], [0.24, 4.36, 43.0], [2.11, 2.32, 42.97], [6.19, 2.32, 42.97], [3.99, 4.2, 42.93], [2.23, 6.28, 40.17], [4.02, 4.17, 39.81], [7.99, 4.12, 40.17], [5.78, 2.11, 39.79], [3.51, 4.22, 37.27], [6.84, 6.55, 37.79], [2.64, 6.66, 37.58], [7.43, 4.28, 37.12], [6.65, 2.39, 57.2], [0.2, 0.42, 56.86], [4.43, 0.4, 57.03], [2.15, 10.17, 57.01], [0.39, 0.4, 54.31], [2.31, 10.18, 54.34], [6.36, 10.19, 54.4], [4.17, 0.4, 54.24], [2.37, 2.4, 51.47], [4.24, 0.36, 51.44], [0.16, 0.36, 51.44], [6.12, 10.08, 51.4], [4.38, 0.44, 48.65], [6.25, 10.15, 48.62], [2.17, 10.16, 48.61], [8.13, 0.28, 48.58], [6.39, 2.4, 45.82], [0.1, 0.36, 45.79], [4.18, 0.36, 45.79], [1.98, 10.08, 45.75], [0.24, 0.44, 43.0], [2.11, 10.15, 42.97], [6.19, 10.16, 42.97], [3.99, 0.28, 42.93], [2.03, 2.24, 40.2], [3.95, 0.46, 40.28], [7.98, 0.42, 40.3], [6.04, 10.08, 39.96], [3.72, 0.16, 37.09], [5.51, 2.31, 36.53], [1.46, 2.55, 37.47], [7.5, 0.14, 36.54]], "relaxed_positions_A": [[1.02, 11.45, 6.8], [3.06, 3.12, 7.06], [1.02, 8.9, 8.01], [3.06, 0.8, 8.2], [1.03, 4.33, 8.56], [3.06, 6.43, 8.52], [3.06, 9.72, 9.76], [1.02, 1.96, 10.14], [1.02, 5.21, 11.28], [3.06, 6.98, 11.18], [1.02, 10.94, 11.59], [3.06, 2.91, 12.14], [1.02, 8.67, 12.83], [3.06, 0.21, 13.03], [3.06, 6.08, 14.09], [1.02, 2.8, 14.29], [3.06, 8.79, 14.98], [1.02, 5.08, 15.61], [3.06, 1.2, 15.78], [1.02, 11.13, 15.86], [1.02, 7.81, 17.01], [3.06, 3.94, 17.37], [3.06, 0.63, 18.52], [1.02, 10.55, 18.61], [3.06, 6.67, 18.77], [1.02, 2.96, 19.4], [3.06, 8.95, 20.1], [1.02, 5.67, 20.29], [1.02, 11.55, 21.36], [3.06, 3.08, 21.55], [1.02, 8.84, 22.24], [3.06, 0.79, 22.87], [1.02, 4.68, 23.04], [3.06, 6.5, 23.13], [3.06, 9.82, 24.28], [1.02, 1.93, 24.63], [1.02, 5.25, 25.78], [3.06, 7.08, 25.87], [1.02, 10.96, 26.03], [3.06, 2.91, 26.67], [1.02, 8.67, 27.36], [3.06, 0.21, 27.55], [3.06, 6.08, 28.62], [1.02, 2.8, 28.81], [3.06, 8.79, 29.5], [1.02, 5.05, 30.2], [3.07, 1.26, 30.22], [1.04, 11.16, 30.39], [1.02, 7.79, 31.48], [2.98, 3.87, 31.82], [2.96, 0.5, 33.56], [1.04, 10.3, 33.01], [3.12, 6.61, 33.28], [1.08, 2.96, 33.55], [2.96, 8.9, 34.61], [1.07, 5.55, 34.82], [5.1, 11.45, 6.8], [7.14, 3.12, 7.06], [5.11, 8.9, 8.01], [7.14, 0.8, 8.2], [5.11, 4.33, 8.56], [7.14, 6.43, 8.52], [7.14, 9.72, 9.76], [5.1, 1.96, 10.14], [5.1, 5.21, 11.28], [7.15, 6.98, 11.18], [5.1, 10.94, 11.59], [7.14, 2.91, 12.14], [5.1, 8.67, 12.83], [7.14, 0.21, 13.03], [7.14, 6.08, 14.09], [5.1, 2.8, 14.29], [7.14, 8.79, 14.98], [5.1, 5.08, 15.61], [7.14, 1.2, 15.78], [5.1, 11.13, 15.86], [5.1, 7.81, 17.01], [7.14, 3.94, 17.37], [7.14, 0.63, 18.52], [5.1, 10.55, 18.61], [7.14, 6.67, 18.77], [5.1, 2.96, 19.4], [7.14, 8.95, 20.1], [5.1, 5.67, 20.29], [5.1, 11.55, 21.36], [7.14, 3.08, 21.55], [5.1, 8.84, 22.24], [7.14, 0.79, 22.87], [5.1, 4.68, 23.04], [7.14, 6.5, 23.13], [7.14, 9.82, 24.28], [5.1, 1.93, 24.63], [5.1, 5.25, 25.78], [7.14, 7.08, 25.87], [5.1, 10.96, 26.03], [7.14, 2.91, 26.67], [5.1, 8.67, 27.36], [7.14, 0.21, 27.55], [7.14, 6.08, 28.62], [5.1, 2.8, 28.81], [7.14, 8.79, 29.5], [5.11, 5.15, 30.07], [7.13, 1.2, 30.4], [5.06, 11.17, 30.53], [5.11, 7.77, 31.55], [7.25, 3.88, 31.84], [7.19, 0.52, 33.23], [5.0, 10.41, 33.26], [7.14, 6.63, 33.28], [5.24, 2.58, 34.42], [7.13, 8.95, 34.54], [5.11, 5.63, 34.78], [6.57, 10.23, 57.14], [0.12, 8.26, 56.8], [4.34, 8.23, 56.97], [2.07, 6.26, 56.95], [0.31, 8.23, 54.25], [2.23, 6.27, 54.28], [6.27, 6.27, 54.34], [4.08, 8.23, 54.18], [2.29, 10.24, 51.41], [4.16, 8.19, 51.38], [0.08, 8.2, 51.38], [6.04, 6.16, 51.34], [4.3, 8.28, 48.59], [6.17, 6.24, 48.56], [2.09, 6.24, 48.55], [8.05, 8.12, 48.52], [6.31, 10.24, 45.76], [0.02, 8.19, 45.73], [4.1, 8.2, 45.73], [1.89, 6.16, 45.69], [0.16, 8.28, 42.94], [2.03, 6.24, 42.91], [6.11, 6.24, 42.91], [3.9, 8.12, 42.87], [2.26, 10.13, 40.12], [4.11, 8.16, 40.26], [0.13, 8.35, 40.17], [6.0, 6.16, 40.12], [4.9, 8.04, 37.02], [5.75, 10.56, 37.42], [1.39, 10.63, 37.59], [0.52, 8.08, 37.12], [6.57, 6.31, 57.14], [0.12, 4.34, 56.8], [4.34, 4.32, 56.97], [2.07, 2.34, 56.95], [0.31, 4.32, 54.25], [2.23, 2.35, 54.28], [6.27, 2.36, 54.34], [4.08, 4.32, 54.18], [2.29, 6.32, 51.41], [4.16, 4.28, 51.38], [0.08, 4.28, 51.38], [6.04, 2.24, 51.34], [4.3, 4.36, 48.59], [6.17, 2.32, 48.56], [2.09, 2.32, 48.55], [8.05, 4.2, 48.52], [6.31, 6.32, 45.76], [0.02, 4.28, 45.73], [4.1, 4.28, 45.73], [1.89, 2.24, 45.69], [0.16, 4.36, 42.94], [2.03, 2.32, 42.91], [6.11, 2.32, 42.91], [3.9, 4.2, 42.87], [2.19, 6.29, 40.13], [3.98, 4.19, 39.81], [7.96, 4.09, 40.07], [5.76, 2.12, 39.76], [3.55, 4.24, 37.26], [6.85, 6.53, 37.78], [2.62, 6.65, 37.54], [7.51, 4.28, 37.12], [6.57, 2.39, 57.14], [0.12, 0.42, 56.8], [4.34, 0.4, 56.97], [2.07, 10.18, 56.95], [0.31, 0.4, 54.25], [2.23, 10.19, 54.28], [6.27, 10.19, 54.34], [4.08, 0.4, 54.18], [2.29, 2.4, 51.41], [4.16, 0.36, 51.38], [0.08, 0.37, 51.38], [6.04, 10.08, 51.34], [4.3, 0.45, 48.59], [6.17, 10.15, 48.56], [2.09, 10.16, 48.55], [8.05, 0.28, 48.52], [6.31, 2.4, 45.76], [0.02, 0.36, 45.73], [4.1, 0.37, 45.73], [1.89, 10.08, 45.69], [0.16, 0.45, 42.94], [2.03, 10.15, 42.91], [6.11, 10.16, 42.91], [3.9, 0.28, 42.87], [1.98, 2.24, 40.13], [3.93, 0.44, 40.19], [7.95, 0.42, 40.22], [6.02, 10.1, 39.93], [3.7, 0.18, 37.04], [5.54, 2.32, 36.53], [1.52, 2.54, 37.43], [7.52, 0.19, 36.49]], "largest_force_eV_per_A": 0.041}, "notes_on_the_results": {"warnings": ["Alone, the slab of Ba₂NF carries a field, by which its bare levels were moved 0.12 eV.", "The comparison with measurements had no search of the whole zone, and took every spin–orbit shift from r²SCAN, so it doesn't test how the edges of PbBi₂S₄ are found here."], "why_null": "Values of valence_offset_eV, conduction_offset_eV, interface_dipole_eV and alignment that aren't known to be sound are left out."}, "run_times": ["structure search with the learned potential PET-MAD and D3 (208 atoms): 647 s on 16 vCPUs (AMD EPYC).", "r²SCAN+rVV10 potentials and edges of a bulk crystal in our DFT code, 2 runs (4 to 28 atoms): 5 to 18 s each on 16 vCPUs (AMD EPYC, Intel Xeon).", "HSE06 band edges of a bulk crystal in our DFT code (28 atoms): 17 s on 60 vCPUs (AMD EPYC).", "HSE06 band edges of a bulk crystal in our DFT code (4 atoms): 5 s on 16 vCPUs (AMD EPYC).", "r²SCAN+rVV10 relaxation of a slab in our DFT code, 3 runs (96 to 208 atoms): 80 to 1,209 s each on 16 vCPUs (AMD EPYC).", "r²SCAN+rVV10 single point of a slab in our DFT code (208 atoms): 376 s on 60 vCPUs (AMD EPYC).", "r²SCAN+rVV10 single point of a slab in our DFT code, 2 runs (96 to 112 atoms): 68 to 96 s each on 16 vCPUs (AMD EPYC).", "HSE06 band edges of PbBi₂S₄, at listed points and over the zone, in our DFT code (28 atoms): 31 s on 16 vCPUs (AMD EPYC).", "HSE06 band edges of PbBi₂S₄ over the zone, without and with spin–orbit coupling, each started from r²SCAN, in our DFT code (28 atoms): 359 s on 16 vCPUs (Intel Xeon).", "HSE06 band edges of Ba₂NF, at listed points and over the zone, in our DFT code (4 atoms): 12 s on 16 vCPUs (Intel Xeon)."]}